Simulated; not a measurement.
{"material": "P6₃mc ZnS(10-10) [4H polytype] on P-4m2 InGaP₂(001) [zincblende (100)]", "family": "junctions of semiconductors and insulators", "design": {"substrate": "InGaP2", "film": "ZnS P6_3mc", "fit": 1}, "method": "One abrupt interface between two stoichiometric slabs in vacuum, at 0 K, with the film strained to the substrate. Indices are on the axes of each space group's standard setting. Each crystal was relaxed beforehand in r²SCAN+rVV10 in VASP. The learned potential PET-MAD ranked its faces and endings, and with D3 chose the arrangement, and but for magnetic metals and some other magnets set the film's thinning and inner displacements and each slab's far face, which DFT holds as they are. r²SCAN+rVV10 in our DFT code (PAW, 480 eV, dipole correction) relaxed up to 6 Å on each side of the interface, and the same atoms of each slab alone, for up to three pairs of endings. The values are those of the pair with the highest work of separation less the cost of its two cuts, which is the potential's less what the bare slabs gain in DFT. Band edges are those of the unstrained bulk crystals in HSE06, plus any spin–orbit shift from r²SCAN in VASP, lined up by the atoms' potentials in each slab's middle, and followed to the interface along any field there.", "check_against_measurements": {"summary": "The valence offsets were compared with published measurements on 103 pairs, whatever face was measured, and the conduction offsets on 40, many of them derived from measured gaps. They were 0.91 and 0.93 eV off (root mean square). Half of the valence offsets were within 0.38 eV, but 19 missed by over 1 eV, and the worst by 3.9 eV. Sorted afterwards, those with a face that is said to be made neutral by a partly filled plane, or with a warning of a field, did no better than predicting no change, and those with a gap of over 6 eV were about 1.2 eV off. The work and the dipole are unchecked. About a fifth of the library was added after this comparison: most of its magnets, ordered alloys and semimetals, every crystal of over 24 atoms, and those with Pr, Nd or a noble gas.", "properties": {"valence offset": {"bar": "missed, with a mean error in a change of 0.92 eV, against a bar of 0.35 and 1.76 for predicting no change", "least_change_taken_as_resolved": "0.95 eV"}, "conduction offset": {"bar": "missed, with a mean error in a change of 0.70 eV, against a bar of 0.35 and 1.42 for predicting no change", "least_change_taken_as_resolved": "0.95 eV"}}}, "warnings": ["Under this face, InGaP₂'s ordered cell has planes with unlike shares of In and Ga, where a random alloy's are alike. So its bare levels and the values belong to this ordering and ending, and needn't be the alloy's.", "InGaP₂ is a small ordered cell, which stands for a crystal whose mixed atoms are usually disordered. Its gap and band edges may differ from a random one's by a few tenths of an eV.", "Nothing tests how far the two crystals would react in time, or whether this interface could be grown. Other faces, endings or oxygen contents can give very different values."], "caution": "Some of these results are doubtful; see the notes after them.", "substrate": {"formula": "InGaP2", "space_group": "P-4m2", "lattice_lengths_A": [3.985, 3.985, 5.709], "face": "(001)", "cells_in_the_ending": 2, "outer_planes_before_relaxing": "Ga, P₂ at 1.3 Å, In₂ at 2.9 Å", "on_the_relaxed_bare_face": "each element's outermost atom lies at a depth of 0.0 Å for Ga, 0.1 Å for P and 1.7 Å for In", "hse06_gap_eV": 1.78, "r2scan_rvv10_gap_without_spin_orbit_coupling_eV": 1.39, "spin_orbit_coupling_included": true, "bare_ionisation_energy_eV": 5.34, "bare_electron_affinity_eV": 3.56}, "film": {"formula": "ZnS", "space_group": "P6_3mc", "lattice_lengths_A": [3.796, 3.796, 12.425], "face": "(10-10)", "cells_in_the_ending": 1, "outer_planes_before_relaxing": "ZnS, Zn₂S₂ at 1.1 Å, ZnS at 2.2 Å", "on_the_relaxed_bare_face": "each element's outermost atom lies at a depth of 0.0 Å for S and 0.6 Å for Zn", "note": "The lattice lengths are the unstrained crystal's, and the bare levels the strained film's.", "hse06_gap_eV": 3.44, "r2scan_rvv10_gap_without_spin_orbit_coupling_eV": 2.73, "spin_orbit_coupling_included": true, "bare_ionisation_energy_eV": 6.77, "bare_electron_affinity_eV": 3.33}, "fit": "2 cells of ZnS(10-10) on 6 of InGaP₂(001), with [1-210] along [010], in 95.3 Å² and 192 atoms; the film is strained by +5.0% and −3.8% in the plane and −0.9% along its normal", "values": {"valence_offset_eV": -0.94, "conduction_offset_eV": 0.72, "work_of_separation_J_per_m2": 0.66, "shortest_distance_across_A": 2.33, "interface_dipole_eV": 0.49, "alignment": "straddling (type I), with the lower conduction edge in InGaP₂ and the higher valence edge in InGaP₂"}, "standard_errors": {}, "definitions": {"valence_offset_eV": "The film's valence edge less the substrate's.", "conduction_offset_eV": "The film's conduction edge less the substrate's.", "work_of_separation_J_per_m2": "The energy to part the interface into two relaxed slabs, with the film still strained.", "shortest_distance_across_A": "The shortest distance between an atom of the substrate and one of the film.", "interface_dipole_eV": "How far joining raises the film's levels against the substrate's, from where a common vacuum level puts them."}, "search": ["the learned potential PET-MAD, with D3's dispersion, relaxed 32 placings of 2 pairs of endings, and has a work of separation of 0.71 J/m² for this one", "InGaP₂(001) is made neutral by a partly filled outer plane, and ends, before relaxing and in 2 cells of its face, in Ga, P₂ at 1.3 Å, In₂ at 2.9 Å", "ZnS ends, before relaxing and in one cell of its face, in ZnS, Zn₂S₂ at 1.1 Å, ZnS at 2.2 Å", "InGaP₂'s indices are on its ordered cell's axes, and its (001) is the (100) face of its parent zincblende", "this ZnS is the 4H polytype, with four planes of anions to a repeat"], "other_endings": ["in the same DFT with InGaP₂ ending in In, P₂ at 1.5 Å, Ga₂ at 2.9 Å, which ranks 0.05 J/m² behind: valence offset −0.93 eV, conduction offset +0.73 eV, dipole +0.93 eV and work of separation 0.68 J/m², with a bare ionisation energy of 4.91 eV for InGaP₂ and S–In nearest across (its joined cell's furthest atom, of In, moved 1.37 Å; less sure, for a rearranged joined cell)"], "bonding": "shortest distance across 2.33 Å (S–Ga, the film's atom first); contacts within 1.17 times their covalent radii and 0.7 Å of both atoms' shortest: S–Ga 2.1 per nm² at 2.33–2.37 Å, Zn–P 4.2 per nm² at 2.47–2.64 Å", "structure": {"cell_A": [[0.0, 7.969, 0.0], [-11.954, -3.985, 0.0], [0.0, 0.0, 56.0]], "symbols": "Ga P P In In P P Ga Ga P P In In P P Ga Ga P P In In P P Ga Ga P P In In P P Ga Ga P P In In P P Ga Ga P P In In P P Ga Ga P P In In P P Ga Ga P P In In P P Ga Ga P P In In P P Ga Ga P P In In P P Ga Ga P P In In P P Ga Ga P P In In P P Ga Zn S Zn Zn S S Zn S Zn S Zn Zn S S Zn S Zn S Zn Zn S S Zn S Zn S Zn Zn S S Zn S Zn S Zn Zn S S Zn S Zn S Zn Zn S S Zn S Zn S Zn Zn S S Zn S Zn S Zn Zn S S Zn S Zn S Zn Zn S S Zn S Zn S Zn Zn S S Zn S Zn S Zn Zn S S Zn S Zn S Zn Zn S S Zn S", "substrate_atoms": 96, "positions_from_the_learned_potential_A": [[-9.96, -1.99, 7.55], [-5.98, 4.18, 7.64], [-9.96, 3.79, 7.64], [-7.97, -0.0, 9.27], [-7.97, 3.98, 9.28], [-7.97, -1.99, 10.84], [-7.97, 1.99, 10.84], [-9.96, -1.99, 12.13], [-9.96, 1.99, 12.13], [-5.98, 3.98, 13.44], [-9.96, 3.98, 13.44], [-7.97, 0.0, 14.99], [-7.97, 3.98, 14.99], [-7.97, -1.99, 16.54], [-7.97, 1.99, 16.54], [-9.96, -1.99, 17.84], [-9.96, 1.99, 17.84], [-5.98, 3.98, 19.15], [-9.96, 3.98, 19.15], [-7.97, 0.0, 20.7], [-7.97, 3.98, 20.7], [-7.97, -1.99, 22.24], [-7.97, 1.99, 22.24], [-9.96, -1.99, 23.55], [-9.96, 1.99, 23.55], [-6.04, 3.97, 24.85], [-9.86, 3.99, 24.91], [-7.91, -0.14, 26.59], [-7.89, 3.93, 26.59], [-7.79, -2.14, 28.34], [-7.83, 1.85, 28.3], [-10.04, 1.91, 28.17], [-1.99, 5.98, 7.55], [-9.96, 0.19, 7.64], [-1.99, 3.79, 7.64], [-0.0, 7.97, 9.27], [-0.0, 3.98, 9.28], [-11.95, 1.99, 10.84], [-0.0, 1.99, 10.84], [-1.99, 5.98, 12.13], [-1.99, 1.99, 12.13], [-9.96, 0.0, 13.44], [-1.99, 3.98, 13.44], [0.0, 0.0, 14.99], [0.0, 3.98, 14.99], [0.0, 5.98, 16.54], [0.0, 1.99, 16.54], [-1.99, 5.98, 17.84], [-1.99, 1.99, 17.84], [-9.96, 0.0, 19.15], [-1.99, 3.98, 19.15], [0.0, 0.0, 20.7], [0.0, 3.98, 20.7], [0.0, 5.98, 22.24], [0.0, 1.99, 22.24], [-1.99, 5.98, 23.55], [-1.99, 1.99, 23.55], [-9.9, -0.0, 24.92], [-2.03, 3.99, 24.76], [-11.93, -3.86, 26.31], [-0.07, 4.04, 26.28], [-0.25, 6.12, 27.87], [-0.03, 2.13, 27.88], [-2.25, 2.01, 28.56], [-5.98, 1.99, 7.55], [-1.99, 0.19, 7.64], [-5.98, -0.19, 7.64], [-3.99, 3.98, 9.27], [-3.99, -0.0, 9.28], [-3.98, 1.99, 10.84], [-3.99, 5.97, 10.84], [-5.98, 1.99, 12.13], [-5.98, 5.98, 12.13], [-1.99, -0.0, 13.44], [-5.98, 0.0, 13.44], [-3.98, 3.98, 14.99], [-3.98, 0.0, 14.99], [-3.98, 1.99, 16.54], [-3.98, 5.98, 16.54], [-5.98, 1.99, 17.84], [-5.98, 5.98, 17.84], [-1.99, -0.0, 19.15], [-5.98, 0.0, 19.15], [-3.98, 3.98, 20.7], [-3.98, 0.0, 20.7], [-3.98, 1.99, 22.24], [-3.98, 5.98, 22.24], [-5.98, 1.99, 23.55], [-5.98, 5.98, 23.55], [-1.99, 0.02, 24.8], [-6.03, -0.03, 24.87], [-4.0, 3.91, 26.31], [-3.99, -0.05, 26.34], [-4.37, 1.94, 27.8], [-3.57, 5.9, 27.78], [-5.54, 5.79, 28.83], [-5.98, 5.53, 47.82], [-8.05, -2.45, 48.45], [-8.78, -0.46, 47.45], [-2.73, 3.53, 46.77], [-11.05, -0.45, 47.37], [-4.9, 3.53, 47.34], [-11.38, -2.44, 46.3], [-1.86, 1.54, 46.21], [-5.7, 3.54, 45.03], [-7.97, 3.53, 45.12], [-8.59, 1.54, 44.02], [-2.61, 5.52, 43.98], [-10.89, 1.55, 44.0], [-4.91, 5.53, 44.07], [-11.56, -0.44, 42.98], [-1.91, 3.53, 43.01], [-5.58, 5.54, 41.83], [-7.89, -2.45, 41.8], [-8.57, -0.46, 40.76], [-2.59, 3.53, 40.79], [-10.87, -0.44, 40.76], [-4.89, 3.54, 40.79], [-11.56, -2.44, 39.72], [-1.91, 1.54, 39.75], [-5.58, 3.54, 38.57], [-7.89, 3.53, 38.54], [-8.57, 1.53, 37.5], [-2.59, 5.52, 37.53], [-10.87, 1.55, 37.51], [-4.89, 5.53, 37.53], [-11.56, -0.44, 36.46], [-1.91, 3.53, 36.5], [-5.58, 5.54, 35.31], [-7.89, -2.45, 35.28], [-8.55, -0.45, 34.19], [-2.6, 3.63, 34.29], [-10.86, -0.49, 34.24], [-4.9, 3.56, 34.29], [-11.51, -2.52, 33.25], [-1.85, 1.56, 33.5], [-5.65, 3.46, 32.09], [-7.94, 3.59, 31.9], [-8.4, 1.59, 30.81], [-2.75, 5.71, 30.92], [-10.8, 1.34, 30.93], [-5.05, 5.56, 31.09], [-11.69, -0.76, 30.07], [-2.0, 3.54, 30.35], [-5.98, 1.54, 47.82], [-8.05, 1.54, 48.45], [-8.78, 3.53, 47.45], [-2.73, -0.45, 46.77], [-11.05, 3.53, 47.37], [-4.9, -0.45, 47.34], [-11.38, 1.54, 46.3], [-1.86, 5.53, 46.21], [-5.7, -0.45, 45.03], [-7.97, -0.45, 45.12], [-8.59, -2.44, 44.02], [-2.61, 1.54, 43.98], [-10.89, -2.44, 44.0], [-4.91, 1.54, 44.07], [-11.56, 3.54, 42.98], [-1.91, -0.46, 43.01], [-5.58, 1.55, 41.83], [-7.89, 1.54, 41.8], [-8.57, 3.53, 40.76], [-2.59, -0.46, 40.79], [-10.87, 3.54, 40.76], [-4.89, -0.44, 40.79], [-11.56, 1.55, 39.72], [-1.91, 5.52, 39.75], [-5.58, -0.44, 38.57], [-7.89, -0.46, 38.54], [-8.57, -2.45, 37.5], [-2.59, 1.53, 37.53], [-10.87, -2.44, 37.51], [-4.89, 1.55, 37.53], [-11.56, 3.54, 36.46], [-1.91, -0.46, 36.5], [-5.58, 1.55, 35.31], [-7.89, 1.54, 35.28], [-8.55, 3.53, 34.18], [-2.6, -0.49, 34.31], [-10.85, 3.45, 34.25], [-4.91, -0.45, 34.3], [-11.55, 1.47, 33.2], [-1.92, 5.57, 33.17], [-5.66, -0.35, 32.12], [-7.96, -0.45, 31.9], [-8.56, -2.4, 30.68], [-2.83, 1.6, 31.48], [-10.84, -2.68, 31.04], [-5.03, 1.54, 31.06], [-11.85, 3.32, 30.15], [-2.08, -0.14, 30.15]], "relaxed_positions_A": [[-9.96, -1.99, 7.55], [-5.98, 4.18, 7.64], [-9.96, 3.79, 7.64], [-7.97, -0.0, 9.27], [-7.97, 3.98, 9.28], [-7.97, -1.99, 10.84], [-7.97, 1.99, 10.84], [-9.96, -1.99, 12.13], [-9.96, 1.99, 12.13], [-5.98, 3.98, 13.44], [-9.96, 3.98, 13.44], [-7.97, 0.0, 14.99], [-7.97, 3.98, 14.99], [-7.97, -1.99, 16.54], [-7.97, 1.99, 16.54], [-9.96, -1.99, 17.84], [-9.96, 1.99, 17.84], [-5.98, 3.98, 19.15], [-9.96, 3.98, 19.15], [-7.97, 0.0, 20.7], [-7.97, 3.98, 20.7], [-7.97, -1.99, 22.24], [-7.97, 1.99, 22.24], [-9.96, -1.99, 23.55], [-9.96, 1.99, 23.55], [-6.03, 3.98, 24.85], [-9.86, 3.99, 24.91], [-7.91, -0.15, 26.6], [-7.88, 3.93, 26.6], [-7.81, -2.13, 28.35], [-7.84, 1.85, 28.29], [-10.05, 1.93, 28.11], [-1.99, 5.98, 7.55], [-9.96, 0.19, 7.64], [-1.99, 3.79, 7.64], [-0.0, 7.97, 9.27], [-0.0, 3.98, 9.28], [-11.95, 1.99, 10.84], [-0.0, 1.99, 10.84], [-1.99, 5.98, 12.13], [-1.99, 1.99, 12.13], [-9.96, 0.0, 13.44], [-1.99, 3.98, 13.44], [0.0, 0.0, 14.99], [0.0, 3.98, 14.99], [0.0, 5.98, 16.54], [0.0, 1.99, 16.54], [-1.99, 5.98, 17.84], [-1.99, 1.99, 17.84], [-9.96, 0.0, 19.15], [-1.99, 3.98, 19.15], [0.0, 0.0, 20.7], [0.0, 3.98, 20.7], [0.0, 5.98, 22.24], [0.0, 1.99, 22.24], [-1.99, 5.98, 23.55], [-1.99, 1.99, 23.55], [-9.89, -0.0, 24.93], [-2.04, 3.99, 24.76], [-11.93, -3.85, 26.31], [-0.07, 4.03, 26.27], [-0.26, 6.11, 27.87], [-0.01, 2.14, 27.89], [-2.23, 2.04, 28.55], [-5.98, 1.99, 7.55], [-1.99, 0.19, 7.64], [-5.98, -0.19, 7.64], [-3.99, 3.98, 9.27], [-3.99, -0.0, 9.28], [-3.98, 1.99, 10.84], [-3.99, 5.97, 10.84], [-5.98, 1.99, 12.13], [-5.98, 5.98, 12.13], [-1.99, 0.0, 13.44], [-5.98, 0.0, 13.44], [-3.98, 3.98, 14.99], [-3.98, 0.0, 14.99], [-3.98, 1.99, 16.54], [-3.98, 5.98, 16.54], [-5.98, 1.99, 17.84], [-5.98, 5.98, 17.84], [-1.99, 0.0, 19.15], [-5.98, 0.0, 19.15], [-3.98, 3.98, 20.7], [-3.98, 0.0, 20.7], [-3.98, 1.99, 22.24], [-3.98, 5.98, 22.24], [-5.98, 1.99, 23.55], [-5.98, 5.98, 23.55], [-1.99, 0.02, 24.81], [-6.02, -0.03, 24.88], [-4.01, 3.92, 26.33], [-3.99, -0.04, 26.37], [-4.36, 1.95, 27.84], [-3.57, 5.9, 27.81], [-5.55, 5.78, 28.84], [-6.0, 5.52, 47.84], [-8.06, -2.46, 48.47], [-8.8, -0.46, 47.47], [-2.74, 3.52, 46.78], [-11.07, -0.46, 47.39], [-4.92, 3.53, 47.36], [-11.39, -2.45, 46.31], [-1.87, 1.53, 46.22], [-5.71, 3.53, 45.05], [-7.99, 3.52, 45.13], [-8.6, 1.53, 44.04], [-2.62, 5.51, 44.0], [-10.9, 1.54, 44.02], [-4.93, 5.52, 44.09], [-11.57, -0.45, 43.0], [-1.92, 3.52, 43.03], [-5.59, 5.53, 41.85], [-7.9, -2.46, 41.81], [-8.58, -0.47, 40.78], [-2.6, 3.52, 40.81], [-10.88, -0.45, 40.78], [-4.91, 3.53, 40.8], [-11.57, -2.45, 39.74], [-1.92, 1.53, 39.77], [-5.59, 3.53, 38.59], [-7.9, 3.52, 38.55], [-8.58, 1.52, 37.52], [-2.6, 5.51, 37.55], [-10.88, 1.54, 37.52], [-4.91, 5.53, 37.55], [-11.57, -0.45, 36.48], [-1.92, 3.52, 36.51], [-5.59, 5.53, 35.33], [-7.9, -2.46, 35.3], [-8.56, -0.46, 34.2], [-2.61, 3.62, 34.31], [-10.87, -0.5, 34.26], [-4.91, 3.55, 34.3], [-11.52, -2.53, 33.27], [-1.86, 1.55, 33.52], [-5.66, 3.45, 32.11], [-7.95, 3.59, 31.91], [-8.42, 1.58, 30.83], [-2.76, 5.7, 30.92], [-10.81, 1.34, 30.96], [-5.06, 5.54, 31.1], [-11.68, -0.75, 30.11], [-1.99, 3.53, 30.37], [-6.0, 1.53, 47.84], [-8.06, 1.53, 48.47], [-8.8, 3.52, 47.47], [-2.74, -0.46, 46.78], [-11.07, 3.52, 47.39], [-4.92, -0.46, 47.36], [-11.39, 1.53, 46.31], [-1.87, 5.52, 46.22], [-5.71, -0.46, 45.05], [-7.99, -0.46, 45.13], [-8.6, -2.45, 44.04], [-2.62, 1.53, 44.0], [-10.9, -2.45, 44.02], [-4.93, 1.53, 44.09], [-11.57, 3.53, 43.0], [-1.92, -0.47, 43.03], [-5.59, 1.54, 41.85], [-7.9, 1.53, 41.81], [-8.58, 3.52, 40.78], [-2.6, -0.47, 40.81], [-10.88, 3.53, 40.78], [-4.91, -0.45, 40.8], [-11.57, 1.54, 39.74], [-1.92, 5.51, 39.77], [-5.59, -0.45, 38.59], [-7.9, -0.46, 38.55], [-8.58, -2.46, 37.52], [-2.6, 1.52, 37.55], [-10.88, -2.45, 37.52], [-4.91, 1.54, 37.55], [-11.57, 3.53, 36.48], [-1.92, -0.47, 36.51], [-5.59, 1.54, 35.33], [-7.9, 1.53, 35.3], [-8.56, 3.52, 34.2], [-2.61, -0.49, 34.32], [-10.86, 3.44, 34.27], [-4.92, -0.46, 34.32], [-11.57, 1.46, 33.22], [-1.93, 5.56, 33.19], [-5.67, -0.36, 32.14], [-7.97, -0.45, 31.91], [-8.56, -2.4, 30.69], [-2.83, 1.6, 31.49], [-10.83, -2.69, 31.06], [-5.05, 1.54, 31.07], [-11.86, 3.31, 30.2], [-2.09, -0.15, 30.16]], "largest_force_eV_per_A": 0.032}, "notes_on_the_results": {"warnings": ["InGaP₂'s bare levels, and so the dipole, are those of its partly filled plane, and may be far from a real surface's. So may the line-up, where the crystals hardly bond."]}, "run_times": ["structure search with the learned potential PET-MAD and D3 (192 atoms): 390 s on 16 vCPUs (AMD EPYC).", "r²SCAN+rVV10 potentials and edges of a bulk crystal in our DFT code, 2 runs (4 to 8 atoms): 5 to 7 s each on 16 vCPUs (AMD EPYC).", "HSE06 band edges of a bulk crystal in our DFT code, 2 runs (4 to 8 atoms): 8 to 20 s each on 16 vCPUs (AMD EPYC, Intel Xeon).", "r²SCAN+rVV10 relaxation of a slab in our DFT code, 5 runs (96 to 192 atoms): 36 to 371 s each on 16 vCPUs (AMD EPYC).", "r²SCAN+rVV10 single point of a slab in our DFT code, 5 runs (96 to 192 atoms): 60 to 341 s each on 16 vCPUs (AMD EPYC)."]}